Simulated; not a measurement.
{"property": "how strain changes a point defect's energies", "host": "hexagonal La2O3", "formula": "La2O3", "defect": "an interstitial O", "symbol": "O_i", "method": "Plane-wave PAW DFT, in a supercell of 120 sites with one k-point away from Γ, Gaussian smearing of 0.01 eV and no symmetry, at 0 K and without vibrations, dispersion or spin–orbit coupling. Each charge starts from its own lowest site, structure and spin, which a search of many sites, rebonded shapes and random moves had found in r²SCAN and HSE06, without strain and with an older build. HSE06 relaxed the atoms to 0.005 eV/Å without strain, and to 0.01 at each strain of the series. DD-r²SCAN and r²SCAN each moved the atoms again, without strain. Each method has its own lattice and elastic constants, and its cutoff's middle is 510 eV in HSE06, 570 eV in DD-r²SCAN and 570 eV in r²SCAN. DD-r²SCAN is a dielectric-dependent global hybrid on r²SCAN, whose 22.5% of exact exchange is the inverse of r²SCAN's optical permittivity. Each relaxed cell was searched for lower electronic states. A strained one starts from the unstrained structure and magnetic order, so another form may come lower under strain. Dipoles come from the stress less the perfect supercell's, averaged over the defect's own symmetry. Charged formation energies have Kumagai and Oba's correction, with r²SCAN's static permittivity and its slope in the strain. Their dipoles take the band edge's own slope, in place of the program's estimated offset.", "known_error": "Against measurements, and as a share of their mean size, HSE06 missed the volumes of 12 dopants in Si, Ge, GaAs and diamond by 20% on average, the pressure shifts of 16 levels in Si, Ge, GaAs and InP by 19%, and the traceless dipoles of 6 defects in Si and diamond by 26%, with every clear sign right. Most of those levels' shifts are largely the band's own. No other host was checked, and so no oxide or nitride.", "definitions": "Strain and stress are positive in tension. The conventional cell's a lies along x and its b in the plane of x and y, and tensors are listed as xx, yy, zz, yz, xz and xy. The elastic dipole is minus the formation energy's slope in the strain, with the atoms' chemical potentials fixed. The relaxation volume is that energy's slope in the pressure, where 1 Å³ is 6.24 meV/GPa. It's the crystal's change of volume at a fixed number of sites. An atom's listed neighbours are only its nearest, and may leave out bonds that are over about a tenth longer. A charged defect's values depend on where its electrons go, and have the Fermi level tied to the valence band's top unless they name the conduction band. Where a strain splits either edge, dipoles and slopes take its mean, while the series takes the highest valence state and the lowest conduction one. In this host two valleys of the valence band's top are nearly level, so its slope is a blend of theirs. Under biaxial strain the crystal is a film on the named plane with a free face, and under uniaxial stress a bar along the named direction with free sides, both by linear elasticity. Slopes are for the printed orientation under each equivalent plane or direction. The series takes at each sign the one that lowers the energy most, as if the defect could turn. Each charge is oriented and turned by itself, so the difference of two charges' printed slopes needn't be a level's. The values hold only for the printed form and its copies under the host's symmetry. Any form on an unlike site or along an unlike bond wasn't strained, though it can lie close in energy and have slopes of the other sign.", "notes": ["By the search it can also take the charge +2, at which it wasn't strained."], "host_crystal": {"space_group": "P-3m1", "a_b_c_Å": {"HSE06": [3.919, 3.919, 6.139], "DD-r²SCAN": [3.923, 3.923, 6.111], "r²SCAN": [3.935, 3.935, 6.127]}, "volume_per_atom_Å3": {"HSE06": 16.33, "DD-r²SCAN": 16.29, "r²SCAN": 16.43}, "bulk_modulus_GPa": {"HSE06": 117, "DD-r²SCAN": 121, "r²SCAN": 116}, "elastic_constants_in_HSE06_GPa": {"C11": 215, "C12": 127, "C13": 83, "C14": 35, "C24": -35, "C33": 138, "C44": 63, "C56": 35, "C66": 44}, "band_gap_eV": {"HSE06": 5.28, "DD-r²SCAN": 6.05, "r²SCAN": 4.23}, "gap_under_pressure_meV_per_GPa": {"HSE06": 5.2, "DD-r²SCAN": 3.0, "r²SCAN": 1.8}, "dipole_to_add_per_unit_charge_for_the_conduction_band_in_HSE06_eV": [3.6, 3.6, -1.3, 0.0, 0.0, 0.0]}, "states": [{"charge": 0, "net_spin_μB": 0, "structure_in_HSE06": {"point_group_within_0.1_Å": "2/m", "in_words": "One O has 1 O at 1.43 Å and 3 La at 2.45 to 2.56 Å, and lies 0.71 Å from a site of O, which in the perfect crystal has 6 neighbours at a mean 2.73 Å. One O has 1 O at 1.43 Å and 3 La at 2.45 to 2.56 Å, and lies 0.72 Å from a site of O, which in the perfect crystal has 6 neighbours at a mean 2.73 Å.", "nearest_atoms_Å": ["O 0.53 0.31 0.37", "O -0.53 -0.31 -0.37", "La 0.03 2.36 1.63", "La -0.03 -2.36 -1.63", "La 2.05 -1.15 1.62", "La -2.05 1.15 -1.62", "La 1.99 1.14 -1.55", "La -1.99 -1.14 1.55"]}, "Bader_charges_and_volumes_in_HSE06": "O -0.77 e and 11.2 Å³; O -0.77 e and 11.2 Å³; the perfect host's La +2.13 e and 18.6 Å³; the perfect host's O -1.42 e and 14.8 Å³", "elastic_dipole_eV": {"HSE06": [11.4, 10.9, 10.4, 2.2, 3.8, 0.4], "DD-r²SCAN": [11.5, 11.3, 10.5, 2.3, 4.0, 0.2], "r²SCAN": [11.1, 11.2, 10.2, 2.2, 3.8, -0.1]}, "relaxation_volume_Å3": {"HSE06": 14.6, "DD-r²SCAN": 14.4, "r²SCAN": 14.5}, "slopes_of_the_formation_energy": {"meV_per_%_of_biaxial_strain": {"(0 0 1)": {"HSE06": -98, "DD-r²SCAN": -95, "r²SCAN": -94}}, "meV_per_%_of_strain_under_uniaxial_stress": {"[1 0 0], [1 1 0]": {"HSE06": -1, "DD-r²SCAN": -2, "r²SCAN": 0}, "[0 1 0]": {"HSE06": -49, "DD-r²SCAN": -52, "r²SCAN": -54}}}}, {"charge": -2, "net_spin_μB": 0, "structure_in_HSE06": {"point_group_within_0.1_Å": "-3m", "in_words": "One O lies between the sites, with 6 La at 2.57 to 2.58 Å, 6 O at 2.63 to 2.64 Å and 2 O at 3.08 Å.", "nearest_atoms_Å": ["O 0.00 0.00 0.00", "La 1.85 1.06 1.44", "La -1.85 1.06 1.44", "La -1.85 -1.06 -1.44", "La 0.00 -2.14 1.44", "La 1.85 -1.06 -1.44", "La 0.00 2.14 -1.44", "O -2.11 -1.23 0.99", "O 2.11 -1.22 0.99", "O 2.11 1.23 -0.99", "O 0.00 -2.44 -1.00", "O 0.00 2.44 1.00", "O -2.11 1.22 -0.99", "O 0.00 -0.01 3.08", "O 0.00 0.01 -3.08"]}, "Bader_charges_and_volumes_in_HSE06": "O -1.37 e and 11.2 Å³", "elastic_dipole_eV": {"HSE06": [12.1, 12.1, 5.3, 0.0, 0.0, 0.0], "DD-r²SCAN": [11.8, 11.8, 4.3, 0.0, 0.0, 0.0], "r²SCAN": [12.5, 12.5, 3.2, 0.0, 0.0, 0.0]}, "relaxation_volume_Å3": {"HSE06": 10.9, "DD-r²SCAN": 9.4, "r²SCAN": 9.1}, "relaxation_volume_with_the_Fermi_level_at_the_conduction_band_Å3": {"HSE06": 9.2, "DD-r²SCAN": 8.4, "r²SCAN": 8.5}, "slopes_of_the_formation_energy": {"meV_per_%_of_biaxial_strain": {"(0 0 1)": {"HSE06": -179, "DD-r²SCAN": -182, "r²SCAN": -208}}, "meV_per_%_of_strain_under_uniaxial_stress": {"[1 0 0], [1 1 0], [0 1 0]": {"HSE06": -30, "DD-r²SCAN": -35, "r²SCAN": -40}}}}], "levels": [{"transition": "(0/-2)", "above_the_valence_band_eV": {"HSE06": 2.3, "DD-r²SCAN": 2.64, "r²SCAN": 1.44}, "growth_of_its_distance_from_the_valence_band_meV_per_GPa": {"HSE06": -12, "DD-r²SCAN": -16, "r²SCAN": -17}, "growth_of_its_distance_from_the_conduction_band_meV_per_GPa": {"HSE06": 17, "DD-r²SCAN": 19, "r²SCAN": 19}}], "agreement_of_the_methods": "Each of the defect's volumes and slopes has 3 methods. Of the 9 that aren't close to zero, they agree on every sign, and their range is a median 10% of the largest size. They agree on the order of the charges' volumes.", "series_in_HSE06": {"hydrostatic_pressure": {"volume_change_%": [-1.5, 0.0, 1.5], "pressure_GPa": [1.81, 0.0, -1.7], "band_gap_eV": [5.284, 5.28, 5.272], "charge_0": {"change_in_formation_energy_meV": [164, 0, -157], "mean_distance_from_O_to_its_1_nearest_O_Å": [1.422, 1.426, 1.43]}, "charge_-2": {"change_in_formation_energy_meV": [113, 0, -122], "mean_distance_from_O_to_its_6_nearest_La_Å": [2.572, 2.576, 2.58]}, "(0/-2)_above_the_valence_band_eV": [2.271, 2.313]}, "biaxial_strain_on_(0 0 1)": {"strain_%": [-2.0, -1.0, 0.0, 1.0, 2.0], "stress_GPa": [-5.24, -2.52, 0.0, 2.3, 4.39], "volume_change_per_unit_strain": 0.79, "band_gap_eV": [5.377, 5.353, 5.28, 5.163, 5.05], "rise_of_the_valence_top_beyond_its_mean_slope_meV": [62, 15, 0, 29, 56], "charge_0": {"change_in_formation_energy_meV": [193, 97, 0, -99, -202], "mean_distance_from_O_to_its_1_nearest_O_Å": [1.424, 1.425, 1.426, 1.428, 1.43]}, "charge_-2": {"change_in_formation_energy_meV": [258, 156, 0, -236, -460], "mean_distance_from_O_to_its_6_nearest_La_Å": [2.563, 2.569, 2.576, 2.582, 2.588]}}, "uniaxial_stress_along_[1 0 0]_unless_another_is_named": {"strain_%": [-1.0, 0.0, 1.0], "stress_GPa": [-0.83, 0.0, 0.81], "volume_change_per_unit_strain": 0.13, "band_gap_eV": [5.257, 5.28, 5.249], "rise_of_the_valence_top_beyond_its_mean_slope_meV": [35, 0, 14], "charge_0": {"direction": ["[1 0 0]", null, "[0 1 0]"], "change_in_formation_energy_meV": [0, 0, -52], "mean_distance_from_O_to_its_1_nearest_O_Å": [1.426, 1.426, 1.427]}, "charge_-2": {"change_in_formation_energy_meV": [-40, 0, -59], "mean_distance_from_O_to_its_6_nearest_La_Å": [2.575, 2.576, 2.577]}}}, "run_times": ["HSE06 relaxation and search for lower states of the perfect supercell, in the DFT code (120 atoms): 48 s on one H200.", "HSE06 relaxation and search for lower states, in the DFT code, 2 runs (121 atoms): 33 to 42 s each on one H200.", "HSE06 relaxations and searches for lower states under strain of the perfect supercell, in the DFT code, 4 runs (120 atoms): 47 to 87 s each on one H200.", "HSE06 relaxations and searches for lower states under strain, in the DFT code (121 atoms): 182 s on one H100.", "HSE06 relaxations and searches for lower states under strain, in the DFT code (121 atoms): 217 s on one H200.", "DD-r²SCAN relaxation and search for lower states of the perfect supercell, in the DFT code (120 atoms): 39 s on one H200.", "DD-r²SCAN relaxation and search for lower states, in the DFT code, 2 runs (121 atoms): 38 to 44 s each on one H200.", "r²SCAN relaxation and search for lower states of the perfect supercell, in the DFT code (120 atoms): 177 s on 8 vCPUs (AMD EPYC).", "r²SCAN relaxation and search for lower states, in the DFT code, 2 runs (121 atoms): 175 to 190 s each on 8 vCPUs (AMD EPYC)."]}